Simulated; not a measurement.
{"property": "ideal shear strength", "host": "BeO", "host_structure": "wurtzite", "load": "shear on (1 0 -1 0) along [-1 2 -1 0]", "series": ["Ideal strengths of wurtzite BeO", "The ideal strength of wurtzite crystals in shear on (1 0 -1 0) along [-1 2 -1 0]"], "definition": "The crystal's (1 0 -1 0) planes, whose normal is z, are sheared evenly towards [-1 2 -1 0], which is x, with its atoms and the other five stresses relaxed. The ideal strength is the first peak of the true stress against the engineering strain, along a path that keeps the cell's periodicity and the symmetry that the load leaves. It is an upper bound for a crystal with no defects, and real ones usually fail far below it.", "method": "r²SCAN, PBEsol and RPBE each relaxed the crystal and followed its own path, in VASP 6.6.1 (a patched build), in a cell of 4 atoms with 3,888 k-points and Gaussian smearing of 0.1 eV. All values are from plane waves to 600 eV and the PAW datasets Be and O_GW_new. Stresses were corrected for the basis's Pulay stress. An optimiser of ours relaxed whatever the load's symmetry leaves free, until what was left should change the stress by about 1% or 0.02 GPa, though a point, even the peak, can be some 6% high where the crystal is about to give way. The highest point was then nudged, within that symmetry, and relaxed again more tightly. A fall of under 2% or 0.03 GPa isn't counted as a peak. The peak is the highest calculated point, so its strain can be off by half a step, and its stress can be about 2% low. HSE06 is a single point at r²SCAN's peak, on 375 k-points. Its stress is the slope of its energy along that path, with r²SCAN's change to the finer mesh added, so it only estimates its own peak. The runs had no spin. r²SCAN's path was tested near its highest stress, and further back if it was unstable there. The test took the phonons by finite displacements (Phonopy), at the 8 wavevectors of a supercell of 32 atoms with 96 k-points, and long waves in every direction from the elastic constants under that stress. It misses instabilities at other wavevectors, and any that has healed by that strain. Wavevectors are in the conventional cell's reciprocal vectors. Gaps are those on the k-mesh. There is no spin–orbit coupling, zero-point motion or temperature.", "known_errors": "On the cases calculated so far, the main method missed its check against published measurements, most of them taken from abstracts or at second hand: a crystal's lowest limit in shear differed from the stress at an indenter's first pop-in by 38% (1.9 GPa) at the median of 22 crystals, and was the higher in 12, and the order was right in 83% of the pairs whose measurements differ by over 30%. In a sample of cases, a finer k-mesh with less smearing moved most peaks by under 1%, but several metals' by up to 7%. Where a curve pauses, the mesh can also decide whether that pause counts as the first peak, and so change the value severalfold. Single points in a second code, our DFT code, on the same structures gave most peak stresses within 2%, and all over 1 GPa within 6%. Where PBEsol's peak was estimated in the same way as HSE06's, as a test, it missed that functional's own by 1% at the median, but by over 10% in a few cases.", "peak_stress_GPa": {"r2SCAN": 29.1, "PBEsol": 26.7, "RPBE": 26.5, "HSE06": 29.2}, "agreement": "The methods span 2.7 GPa, or 10% of their mean size.", "strain_at_the_peak_percent": {"r2SCAN": 31.5, "PBEsol": 28.0, "RPBE": 28.0}, "how_the_path_ends": {"r2SCAN, PBEsol and RPBE": "The stress passes through a smooth peak."}, "earlier_instability": "In r²SCAN no tested phonon or long wave is clearly unstable at a strain of 24.5%, where the stress is 97% of its highest.", "peak_stress_over_modulus_under_this_load_r2SCAN": 0.175, "unstrained_crystal": {"space_group": "P6_3mc (186)", "conventional_cell_to_which_the_indices_refer": {"r2SCAN": {"a_ang": 2.694, "c_ang": 4.376, "gamma": 120.0}, "PBEsol": {"a_ang": 2.696, "c_ang": 4.379, "gamma": 120.0}, "RPBE": {"a_ang": 2.735, "c_ang": 4.441, "gamma": 120.0}}, "modulus_under_this_load_from_the_elastic_constants_r2SCAN_GPa": 166, "the_same_from_a_parabola_through_the_path's_first_three_points_r2SCAN_GPa": 166, "structure_r2SCAN": {"cell_ang": [[-1.347, 0.0, 2.333], [2.694, 0.0, 0.0], [0.0, 4.376, 0.0]], "atoms_ang": ["Be 1.347 -0.002 0.778", "Be 0.000 2.186 1.555", "O 1.347 1.651 0.778", "O 0.000 3.839 1.555"]}}, "path_r2SCAN": {"columns": ["strain_percent", "stress_GPa", "energy_meV_per_atom", "volume_change_percent", "strain_along_z_percent", "the_Be–O_bond_that_stretches_most_ang", "gap_eV"], "rows": ["0.0 | 0.0 | 0.0 | 0.0 | 0.0 | 1.645 | 8.53", "1.4 | 2.31 | 0.7 | 0.0 | 0.0 | 1.649 | 8.53", "3.5 | 5.75 | 4.3 | 0.0 | 0.1 | 1.656 | 8.45", "7.0 | 11.2 | 17.1 | 0.0 | 0.5 | 1.669 | 8.31", "10.5 | 16.2 | 37.8 | 0.1 | 1.0 | 1.682 | 8.16", "14.0 | 20.4 | 65.5 | 0.1 | 1.7 | 1.696 | 8.01", "17.5 | 23.8 | 98.9 | 0.1 | 2.5 | 1.71 | 7.88", "21.0 | 26.4 | 136.9 | 0.0 | 3.3 | 1.725 | 7.76", "24.5 | 28.1 | 178.2 | -0.1 | 4.1 | 1.741 | 7.67", "28.0 | 29.0 | 221.2 | -0.4 | 4.9 | 1.756 | 7.6", "31.5 | 29.1 | 264.8 | -0.7 | 5.6 | 1.77 | 7.56", "35.0 | 28.3 | 307.5 | -1.2 | 6.2 | 1.784 | 7.54"]}, "tests_of_stability_r2SCAN": {"columns": ["strain_percent", "lowest_phonon", "stiffness_of_the_softest_long_wave_GPa"], "rows": ["24.5 | 6.31 THz at q = (0, 0.5, 0) | 33.4"]}, "path_PBEsol_strain_percent_and_stress_GPa": "0.0 0.0; 1.4 2.16; 3.5 5.37; 7.0 10.5; 10.5 15.1; 14.0 19.1; 17.5 22.3; 21.0 24.6; 24.5 26.1; 28.0 26.7; 31.5 26.5; 35.0 25.2", "path_RPBE_strain_percent_and_stress_GPa": "0.0 0.0; 1.4 2.1; 3.5 5.22; 7.0 10.2; 10.5 14.7; 14.0 18.6; 17.5 21.7; 21.0 24.1; 24.5 25.7; 28.0 26.5; 31.5 26.5; 35.0 25.7", "at_the_highest_stress_r2SCAN": {"space_group": "P2_1 (4)", "stresses_xx_yy_zz_yz_xz_xy_GPa_tension_positive": [0.0, -0.03, 0.02, 0.0, 29.1, 0.0], "bonds_in_the_cell_with_their_lengths_unstrained_and_here_ang": ["2 Be–O: 1.64 to 1.77", "2 Be–O: 1.64 to 1.73", "2 Be–O: 1.65 to 1.63", "2 Be–O: 1.64 to 1.59"], "structure": {"cell_ang": [[-0.558, 0.0, 2.463], [2.585, 0.0, 0.0], [0.0, 4.288, 0.0]], "atoms_ang": ["Be 1.552 -0.003 0.800", "Be 0.476 2.141 1.664", "O 1.650 1.620 0.732", "O 0.378 3.764 1.732"]}}, "gaps_there_on_HSE06's_mesh_eV": {"HSE06": 8.51, "r2SCAN": 7.56}, "run_times": ["r²SCAN relaxation of the crystal, in VASP (4 atoms): 136 s on 16 vCPUs (AMD EPYC).", "r²SCAN relaxations along the path, in VASP (4 atoms): 1,356 s on 16 vCPUs (Intel Xeon).", "HSE06 single point at the peak, in VASP (4 atoms): 455 s on 32 vCPUs (AMD EPYC).", "r²SCAN single point at the peak, in VASP (4 atoms): 13 s on 16 vCPUs (AMD EPYC).", "r²SCAN phonons and stiffness of the unstrained crystal, in VASP (32 atoms): 719 s on 32 vCPUs (Intel Xeon).", "r²SCAN phonons and stiffness of the strained crystal, in VASP (32 atoms): 1,629 s on 32 vCPUs (AMD EPYC).", "PBEsol relaxation of the crystal, in VASP (4 atoms): 19 s on 16 vCPUs (AMD EPYC).", "PBEsol relaxations along the path, in VASP (4 atoms): 493 s on 16 vCPUs (Intel Xeon).", "RPBE relaxation of the crystal, in VASP (4 atoms): 33 s on 16 vCPUs (AMD EPYC).", "RPBE relaxations along the path, in VASP (4 atoms): 700 s on 16 vCPUs (AMD EPYC)."]}